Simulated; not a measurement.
{"material": "amorphous Sb₂₅Ge₁₇Si₁₀S₄₈", "family": "chalcogenide glasses", "design": {"Ge": 17, "As": 0, "Sb": 25, "Si": 10, "Ga": 0, "chalcogens": {"S": 100}}, "nominal_atomic_percent": {"Sb": 25, "Ge": 17, "Si": 10, "S": 48.0}, "method": "One small cell of this glass, which a learned potential quenched from the melt. r²SCAN-D3 in the DFT code relaxed the atoms without spin, in a cell whose volume the potential had set, and HSE06 was run on the result. A gap lies between a cell's highest filled and lowest empty levels at Γ. The gap without tail states leaves about four orbitals per hundred atoms out of each band. The formation energy is from the elements' crystals, with no correction. The quench is many orders of magnitude faster than any real melt's, and the glass has no hydrogen or pores, so a deposited film may be denser or lighter. This composition may crystallise or unmix when it is really melted. In tests r²SCAN-D3 lowered the potential's resting cells by 20 to 75 meV/atom, so the potential's structures are approximate.", "check_against_measurements": "None of these values has been checked against measurements.", "atoms_in_the_cell": {"Ge": 13, "S": 38, "Sb": 20, "Si": 8}, "shows_crystalline_order": false, "formation_energy_ev_per_atom": -0.268, "r2scan_gap_ev": 0.803, "r2scan_gap_without_tail_states_ev": 1.66, "hse06_gap_ev": 1.115, "hse06_gap_without_tail_states_ev": 2.034, "relaxation": {"converged": true, "steps": 15, "energy_change_ev": -1.877, "largest_force_left_ev_per_angstrom": 0.054}, "structure_from_the_learned_potential": {"cubic_cell_side_angstrom": 13.048, "positions_angstrom": {"Ge": [[8.886, 1.827, 7.652], [5.039, 3.094, 10.656], [12.039, 7.517, 9.332], [10.673, 9.336, 10.507], [6.626, 9.152, 6.404], [6.782, 5.121, 8.561], [2.009, 9.714, 1.269], [9.278, 9.41, 4.131], [6.421, 0.695, 5.136], [2.383, 1.071, 6.47], [11.195, 12.502, 10.332], [11.673, 6.028, 7.385], [6.515, 4.486, 3.192]], "S": [[0.259, 8.967, 2.604], [0.988, 0.168, 0.558], [9.045, 8.815, 6.572], [0.775, 8.755, 8.566], [0.171, 6.25, 10.806], [12.315, 3.454, 12.742], [9.424, 6.747, 3.848], [10.097, 10.917, 9.011], [3.729, 12.304, 6.207], [2.429, 8.309, 5.437], [9.881, 9.405, 1.357], [4.219, 4.773, 3.144], [3.502, 2.927, 5.977], [12.229, 7.307, 5.599], [12.882, 12.907, 8.525], [3.647, 1.138, 2.804], [7.109, 7.273, 9.504], [4.145, 12.766, 12.656], [4.445, 5.219, 9.408], [9.486, 3.624, 1.835], [0.444, 3.058, 3.762], [2.999, 3.067, 0.304], [5.529, 9.588, 0.858], [10.501, 4.431, 9.848], [4.073, 8.528, 10.798], [6.362, 2.895, 1.531], [2.8, 7.588, 0.942], [5.62, 6.282, 12.57], [6.458, 6.818, 5.752], [8.012, 11.693, 12.274], [6.965, 9.956, 4.09], [9.49, 5.395, 6.992], [12.219, 10.675, 11.496], [7.29, 3.993, 10.713], [5.294, 1.955, 8.628], [0.252, 10.635, 5.64], [2.929, 10.833, 3.083], [10.478, 6.262, 12.86]], "Sb": [[0.104, 3.787, 7.723], [1.984, 0.927, 9.14], [7.44, 3.153, 5.525], [2.036, 11.48, 12.189], [11.571, 4.889, 1.561], [10.406, 11.913, 4.259], [3.54, 11.552, 8.53], [1.674, 4.438, 5.371], [11.596, 1.508, 6.861], [0.42, 0.755, 4.647], [9.813, 2.513, 4.005], [7.623, 6.584, 1.957], [8.569, 9.3, 12.291], [8.244, 0.245, 3.055], [5.477, 8.255, 2.995], [11.362, 11.357, 1.539], [7.77, 12.499, 7.115], [6.03, 12.835, 9.423], [9.545, 0.22, 0.279], [9.14, 2.4, 10.314]], "Si": [[5.336, 6.827, 10.524], [1.487, 9.731, 4.143], [2.928, 0.977, 0.795], [8.568, 6.856, 5.806], [11.614, 5.048, 11.533], [4.494, 8.08, 12.846], [0.582, 8.658, 6.481], [4.317, 3.004, 1.992]]}}, "structure_relaxed_by_dft": {"cubic_cell_side_angstrom": 13.048, "positions_angstrom": {"Ge": [[8.898, 1.891, 7.586], [5.252, 3.593, 10.816], [11.978, 7.572, 9.448], [10.592, 9.52, 10.481], [6.815, 9.248, 6.779], [6.934, 5.229, 8.503], [1.898, 9.541, 1.238], [9.133, 9.366, 4.161], [6.108, 0.817, 4.97], [2.417, 1.084, 6.315], [11.106, 12.627, 10.028], [11.612, 5.93, 7.591], [6.303, 4.308, 2.895]], "S": [[0.306, 8.596, 2.551], [0.822, 0.023, 0.101], [9.166, 8.699, 6.627], [0.789, 8.617, 8.585], [0.062, 6.264, 10.911], [12.636, 3.782, 0.087], [9.324, 6.138, 4.076], [10.147, 10.916, 8.787], [3.554, 12.179, 6.102], [2.433, 8.214, 5.488], [9.935, 9.314, 1.291], [4.034, 4.658, 2.611], [3.544, 2.857, 5.528], [12.194, 7.11, 5.742], [12.978, 12.983, 8.469], [3.455, 1.035, 2.466], [7.485, 7.375, 9.516], [3.982, 12.277, 12.509], [4.595, 5.662, 9.502], [9.543, 3.49, 1.909], [0.297, 3.212, 3.817], [2.983, 2.703, 12.822], [5.748, 9.598, 1.227], [11.024, 3.658, 9.974], [4.727, 8.993, 10.991], [6.293, 2.763, 1.192], [2.939, 7.597, 0.752], [5.867, 6.418, 12.625], [6.457, 6.89, 6.004], [8.106, 11.826, 12.269], [6.822, 10.073, 4.407], [9.452, 5.252, 7.262], [11.96, 11.002, 11.549], [7.579, 4.083, 10.556], [4.901, 2.356, 8.72], [0.106, 10.409, 5.528], [2.805, 10.707, 2.988], [10.066, 5.897, 12.59]], "Sb": [[0.397, 3.936, 7.869], [2.304, 1.267, 9.01], [6.992, 3.423, 5.334], [1.778, 11.12, 12.009], [11.283, 5.185, 1.597], [10.299, 11.805, 4.522], [3.647, 11.768, 8.52], [1.741, 4.503, 5.337], [11.814, 1.663, 7.09], [0.21, 0.952, 4.706], [9.603, 2.815, 4.271], [7.706, 6.521, 2.22], [8.559, 9.422, 12.359], [8.33, 0.368, 3.348], [5.595, 8.197, 3.348], [11.283, 11.345, 1.777], [7.635, 12.648, 6.928], [6.06, 0.23, 9.255], [9.462, 0.252, 0.629], [9.108, 2.043, 10.393]], "Si": [[5.708, 7.122, 10.585], [1.447, 9.532, 4.103], [2.812, 0.691, 0.455], [8.567, 6.741, 5.963], [11.644, 4.865, 11.616], [4.785, 8.233, 13.004], [0.556, 8.533, 6.496], [4.191, 2.842, 1.539]]}}, "run_times": ["a learned potential's quench at 0.5 K/ps in LAMMPS, 4 melts to a run, 4 runs (400 atoms): 6,809 to 6,998 s each on 4 vCPUs (AMD EPYC).", "a learned potential's quench of 6 small cells in LAMMPS (81 atoms): 297 s on 4 vCPUs (AMD EPYC).", "r²SCAN-D3 relaxation, 6 runs (79 to 81 atoms): 72 to 194 s each on 16 vCPUs (AMD EPYC, Intel Xeon).", "r²SCAN-D3 single point, 6 runs (79 to 81 atoms): 8 to 26 s each on 16 vCPUs (AMD EPYC, Intel Xeon).", "HSE06 single point, 6 runs (79 to 81 atoms): 23 to 56 s each on 16 vCPUs (AMD EPYC, Intel Xeon)."]}